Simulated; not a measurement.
{"series": "Interstitials diffusing along the Σ3 (112)[1-10] symmetric tilt boundary of NiAl (CsCl type)", "what_changes": "the moving element", "about": "These values are gathered from the members' own records, and the series may have further members that aren't given here. A pair of members is compared in the methods that have both. The methods disagree on it if two put it in opposite orders, each by more than any stated margin, and it's otherwise too close to tell if one is within that margin. Signs are counted likewise. A percentage is null where the mean size is within the margin. Agreement between methods doesn't show that they're right.", "quantities": [{"quantity": "migration barrier in the easiest direction, in eV", "methods_and_checks": ["r²SCAN forms and saddles in the DFT code, from a learned potential's search, with the other methods as single points on those structures, scaled to their own lattices. They're at 0 K, with one defect in a small periodic cell. Each migration barrier counts from the lowest state in its own cell, so a boundary that binds the mover can have a higher one than the crystal and still carry more. A migration barrier leaves out the cost of forming the defect. Antisites weren't sought beside a guest, while one of the host's own defects stands for any small group that was found with that atom less or more. Too few measurements could be compared to pass or fail our migration barriers in conducting compounds. The mean error of r²SCAN was 1.56 eV for 3 loosely measured activation energies of guests in films of TiN (205% of their size, with all of ours too high). Such measurements disagree widely, and a film may have open gaps between its grains."], "members": [{"member": "H as an interstitial", "r²SCAN": 0.78, "PBEsol": 0.75, "RPBE": 0.69}, {"member": "B as an interstitial", "r²SCAN": 1.5, "PBEsol": 1.47, "RPBE": 1.3}, {"member": "C as an interstitial", "r²SCAN": 1.28, "PBEsol": 1.27, "RPBE": 1.08}, {"member": "N as an interstitial", "r²SCAN": 0.74, "PBEsol": 0.66, "RPBE": 0.59}, {"member": "O as an interstitial", "r²SCAN": 0.82, "PBEsol": 0.67, "RPBE": 0.78}, {"member": "F as an interstitial", "r²SCAN": 0.8, "PBEsol": 0.76, "RPBE": 0.75}, {"member": "the Al interstitial", "note": "In the perfect crystal its lowest form is Al on Ni and what that has displaced, which in r²SCAN is 0.22 eV under the lowest listed one with no antisite.", "r²SCAN": 0.99, "PBEsol": 1.0, "RPBE": 0.83}, {"member": "the Ni interstitial", "r²SCAN": 0.1, "PBEsol": 0.05, "RPBE": 0.07}], "agreement": {"margin": 0.05, "all methods": {"on_each_member's_sign": {"agree": 7, "disagree": 0, "too_close_to_tell": 1}, "on_each_pair's_order": {"agree": 22, "disagree": 1, "too_close_to_tell": 5}}, "PBEsol against r²SCAN": {"on_each_member's_sign": {"agree": 7, "disagree": 0, "too_close_to_tell": 1}, "on_each_pair's_order": {"agree": 23, "disagree": 0, "too_close_to_tell": 5}, "mean_difference": -0.0475, "mean_absolute_difference_as_percent_of_the_mean_size": 5.7, "mean_absolute_difference_in_changes_between_members_as_percent_of_their_mean_size": 11.7}, "RPBE against r²SCAN": {"on_each_member's_sign": {"agree": 8, "disagree": 0}, "on_each_pair's_order": {"agree": 23, "disagree": 0, "too_close_to_tell": 5}, "mean_difference": -0.115, "mean_absolute_difference_as_percent_of_the_mean_size": 13.1, "mean_absolute_difference_in_changes_between_members_as_percent_of_their_mean_size": 18.1}}}, {"quantity": "segregation energy of the lowest state, in eV (negative where it's bound)", "methods_and_checks": ["r²SCAN forms and saddles in the DFT code, from a learned potential's search, with the other methods as single points on those structures, scaled to their own lattices. They're at 0 K, with one defect in a small periodic cell. Each migration barrier counts from the lowest state in its own cell, so a boundary that binds the mover can have a higher one than the crystal and still carry more. A migration barrier leaves out the cost of forming the defect. Antisites weren't sought beside a guest, while one of the host's own defects stands for any small group that was found with that atom less or more. Too few measurements could be compared to pass or fail our migration barriers in conducting compounds. The mean error of r²SCAN was 1.56 eV for 3 loosely measured activation energies of guests in films of TiN (205% of their size, with all of ours too high). Such measurements disagree widely, and a film may have open gaps between its grains."], "members": [{"member": "H as an interstitial", "r²SCAN": -0.36, "PBEsol": -0.33, "RPBE": -0.33}, {"member": "B as an interstitial", "r²SCAN": -1.83, "PBEsol": -1.82, "RPBE": -1.6}, {"member": "C as an interstitial", "r²SCAN": -1.16, "PBEsol": -1.15, "RPBE": -0.97}, {"member": "N as an interstitial", "r²SCAN": -0.69, "PBEsol": -0.65, "RPBE": -0.61}, {"member": "O as an interstitial", "r²SCAN": -1.06, "PBEsol": -0.95, "RPBE": -0.97}, {"member": "F as an interstitial", "r²SCAN": -0.85, "PBEsol": -0.81, "RPBE": -0.81}, {"member": "the Al interstitial", "note": "In the perfect crystal its lowest form is Al on Ni and what that has displaced, which in r²SCAN is 0.22 eV under the lowest listed one with no antisite. For the Al interstitial, in the perfect crystal: its lowest form has an atom on another element's site, and might come apart.", "r²SCAN": -1.38, "PBEsol": -1.43, "RPBE": -1.29}, {"member": "the Ni interstitial", "r²SCAN": -1.19, "PBEsol": -1.17, "RPBE": -1.06}], "agreement": {"margin": 0.05, "all methods": {"on_each_member's_sign": {"agree": 8, "disagree": 0}, "on_each_pair's_order": {"agree": 26, "disagree": 0, "too_close_to_tell": 2}}, "PBEsol against r²SCAN": {"on_each_member's_sign": {"agree": 8, "disagree": 0}, "on_each_pair's_order": {"agree": 27, "disagree": 0, "too_close_to_tell": 1}, "mean_difference": 0.0262, "mean_absolute_difference_as_percent_of_the_mean_size": 3.6, "mean_absolute_difference_in_changes_between_members_as_percent_of_their_mean_size": 9.2}, "RPBE against r²SCAN": {"on_each_member's_sign": {"agree": 8, "disagree": 0}, "on_each_pair's_order": {"agree": 26, "disagree": 0, "too_close_to_tell": 2}, "mean_difference": 0.11, "mean_absolute_difference_as_percent_of_the_mean_size": 10.3, "mean_absolute_difference_in_changes_between_members_as_percent_of_their_mean_size": 15.5}}}, {"quantity": "migration barrier in the easiest direction less the perfect crystal's, in eV", "methods_and_checks": ["r²SCAN forms and saddles in the DFT code, from a learned potential's search, with the other methods as single points on those structures, scaled to their own lattices. They're at 0 K, with one defect in a small periodic cell. Each migration barrier counts from the lowest state in its own cell, so a boundary that binds the mover can have a higher one than the crystal and still carry more. A migration barrier leaves out the cost of forming the defect. Antisites weren't sought beside a guest, while one of the host's own defects stands for any small group that was found with that atom less or more. Too few measurements could be compared to pass or fail our migration barriers in conducting compounds. The mean error of r²SCAN was 1.56 eV for 3 loosely measured activation energies of guests in films of TiN (205% of their size, with all of ours too high). Such measurements disagree widely, and a film may have open gaps between its grains."], "members": [{"member": "H as an interstitial", "r²SCAN": 0.22, "PBEsol": 0.19, "RPBE": 0.2}, {"member": "B as an interstitial", "r²SCAN": 1.25, "PBEsol": 1.32, "RPBE": 1.13}, {"member": "C as an interstitial", "r²SCAN": 0.85, "PBEsol": 0.85, "RPBE": 0.68}, {"member": "N as an interstitial", "r²SCAN": 0.2, "PBEsol": 0.15, "RPBE": 0.18}, {"member": "O as an interstitial", "r²SCAN": 0.76, "PBEsol": 0.51, "RPBE": 0.69}, {"member": "F as an interstitial", "r²SCAN": 0.46, "PBEsol": 0.52, "RPBE": 0.44}, {"member": "the Al interstitial", "note": "In the perfect crystal its lowest form is Al on Ni and what that has displaced, which in r²SCAN is 0.22 eV under the lowest listed one with no antisite. For the Al interstitial, in the perfect crystal: its lowest form has an atom on another element's site, and might come apart.", "r²SCAN": 0.62, "PBEsol": 0.67, "RPBE": 0.54}, {"member": "the Ni interstitial", "r²SCAN": -0.12, "PBEsol": -0.15, "RPBE": -0.11}], "agreement": {"margin": 0.05, "all methods": {"on_each_member's_sign": {"agree": 8, "disagree": 0}, "on_each_pair's_order": {"agree": 24, "disagree": 1, "too_close_to_tell": 3}}, "PBEsol against r²SCAN": {"on_each_member's_sign": {"agree": 8, "disagree": 0}, "on_each_pair's_order": {"agree": 25, "disagree": 1, "too_close_to_tell": 2}, "mean_difference": -0.0225, "mean_absolute_difference_as_percent_of_the_mean_size": 12.1, "mean_absolute_difference_in_changes_between_members_as_percent_of_their_mean_size": 20.9}, "RPBE against r²SCAN": {"on_each_member's_sign": {"agree": 8, "disagree": 0}, "on_each_pair's_order": {"agree": 26, "disagree": 0, "too_close_to_tell": 2}, "mean_difference": -0.0613, "mean_absolute_difference_as_percent_of_the_mean_size": 11.4, "mean_absolute_difference_in_changes_between_members_as_percent_of_their_mean_size": 13.6}}}, {"quantity": "activation energy of that mover's dilute flux in the easiest direction less the perfect crystal's, in eV (with the segregation energy counted)", "methods_and_checks": ["r²SCAN forms and saddles in the DFT code, from a learned potential's search, with the other methods as single points on those structures, scaled to their own lattices. They're at 0 K, with one defect in a small periodic cell. Each migration barrier counts from the lowest state in its own cell, so a boundary that binds the mover can have a higher one than the crystal and still carry more. A migration barrier leaves out the cost of forming the defect. Antisites weren't sought beside a guest, while one of the host's own defects stands for any small group that was found with that atom less or more. Too few measurements could be compared to pass or fail our migration barriers in conducting compounds. The mean error of r²SCAN was 1.56 eV for 3 loosely measured activation energies of guests in films of TiN (205% of their size, with all of ours too high). Such measurements disagree widely, and a film may have open gaps between its grains."], "members": [{"member": "H as an interstitial", "r²SCAN": -0.13, "PBEsol": -0.14, "RPBE": -0.13}, {"member": "B as an interstitial", "r²SCAN": -0.58, "RPBE": -0.48}, {"member": "C as an interstitial", "r²SCAN": -0.31, "PBEsol": -0.31, "RPBE": -0.3}, {"member": "N as an interstitial"}, {"member": "O as an interstitial", "r²SCAN": -0.31, "PBEsol": -0.44, "RPBE": -0.28}, {"member": "F as an interstitial", "r²SCAN": -0.4, "PBEsol": -0.29, "RPBE": -0.36}, {"member": "the Al interstitial", "note": "In the perfect crystal its lowest form is Al on Ni and what that has displaced, which in r²SCAN is 0.22 eV under the lowest listed one with no antisite. For the Al interstitial, in the perfect crystal: its lowest form has an atom on another element's site, and might come apart.", "r²SCAN": -0.77, "PBEsol": -0.76, "RPBE": -0.75}, {"member": "the Ni interstitial", "r²SCAN": -1.32, "PBEsol": -1.32, "RPBE": -1.17}]}]}